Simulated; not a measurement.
{"material": "Cmcm LaRh(001) on Cc Cu₂GeSe₃(010)", "family": "metals on semiconductors and insulators", "design": {"substrate": "Cu2GeSe3", "film": "LaRh", "fit": 1}, "method": "One abrupt interface between two stoichiometric slabs in vacuum, at 0 K, with the film strained to the substrate. Indices are on the axes of each space group's standard setting. Each crystal was relaxed beforehand in r²SCAN+rVV10 in VASP. The learned potential PET-MAD ranked its faces and endings, and with D3 chose the arrangement, and but for magnetic metals and some other magnets set the film's thinning and inner displacements and each slab's far face, which DFT holds as they are. r²SCAN+rVV10 in our DFT code (PAW, 480 eV, dipole correction) relaxed up to 6 Å on each side of the interface, and the same atoms of each slab alone, for up to three pairs of endings. The values are those of the pair with the highest work of separation less the cost of its two cuts, which is the potential's less what the bare slabs gain in DFT. Band edges are those of the unstrained bulk crystals in HSE06, plus any spin–orbit shift from r²SCAN in VASP, lined up by the atoms' potentials in each slab's middle, and followed to the interface along any field there.", "check_against_measurements": {"summary": "The barriers were compared with published measurements on 249 pairs, whatever face was measured and with a pair's two barriers related by its measured gap, and were 0.45 eV off for electrons and 0.53 for holes (root mean square), with the largest misses on wide gaps. Their differences between two substrates under one metal beat predicting none, though for electrons only narrowly without the gaps of over 5 eV, but those between two metals on one substrate didn't: they were 0.44 eV off against 0.38, though 70% of those measured at 0.2 eV or more had the right sign. The works were compared with those of 62 pairs, mostly from liquid drops on ceramics or glass and then raised by 28% (the median by which the solid metals' calculated surface energies exceed their liquids' measured surface tensions), and were 0.76 J/m² too high on average, most of all on nitrides, SiC and diamond, and their differences were worse than predicting none (1.04 against 0.54 J/m²). The dipole is unchecked. Where two metals' barriers were calculated to differ by 0.65 eV or more, the measured difference was typically a third of that, so a ranking of metals is the calculation's, and may not hold in real contacts. The 25 electron barriers that were calculated at 0.6 eV or less, with 1.5 eV or more for holes, were 0.5 eV too low on average. About a fifth of the library was added after this comparison: most of its magnets, ordered alloys and semimetals, every crystal of over 24 atoms, and those with Pr, Nd or a noble gas. Eleven electron barriers with those metals, seven of them Cr's, were then 0.77 eV off, or 0.43 without Cr on BN, which was 2.2 eV too low. Three more were stopped unfinished.", "properties": {"electron barrier": {"bar": "missed, with an error in a change of substrate of 0.63 eV, against a bar of 0.40 and 1.31 for predicting no change", "least_change_taken_as_resolved": "0.65 eV"}, "hole barrier": {"bar": "missed, with an error in a change of substrate of 0.80 eV, against a bar of 0.40 and 1.71 for predicting no change", "least_change_taken_as_resolved": "0.8 eV"}}, "failed": {"a barrier's change between two metals on one substrate": "an error of 0.44 eV, against a bar of 0.40 and 0.38 for predicting no change", "work of separation": "an error in a change of 1.04 J/m², against a bar of 0.45 and 0.54 for predicting no change"}}, "known_limit": "Against measurements of liquid metals on crystals with a gap, this method's works of separation did worse than predicting no change. They are those of ideal, clean faces, and can be many times the measured ones, above all on diamond, SiC and nitrides. Our DFT code often warns that a k-mesh, which is shifted off Γ, lacks the crystal's symmetry. For 107 bulk crystals with that warning, the HSE06 gaps were within 0.1 eV of VASP's. Its effect on the slabs is untested.", "warnings": ["Nothing tests how far the two crystals would react in time, or whether this interface could be grown. Other faces, endings or oxygen contents can give very different values."], "caution": "Some of these results are doubtful; see the notes after them.", "substrate": {"formula": "Cu2GeSe3", "space_group": "Cc", "lattice_lengths_A": [6.754, 11.783, 6.797], "face": "(010)", "cells_in_the_ending": 1, "outer_planes_before_relaxing": "CuGeSe₂, Cu₂Se₂ at 1.9 Å", "on_the_relaxed_bare_face": "each element's outermost atom lies at a depth of 0.0 Å for Se, 0.8 Å for Ge and 0.8 Å for Cu", "hse06_gap_eV": 0.48, "r2scan_rvv10_gap_without_spin_orbit_coupling_eV": 0.08, "spin_orbit_coupling_included": true, "bare_ionisation_energy_eV": 5.32, "bare_electron_affinity_eV": 4.84}, "film": {"formula": "LaRh", "space_group": "Cmcm", "lattice_lengths_A": [3.966, 11.513, 4.098], "face": "(001)", "cells_in_the_ending": 1, "outer_planes_before_relaxing": "LaRh, LaRh at 2.0 Å", "on_the_relaxed_bare_face": "each element's outermost atom lies at a depth of 0.0 Å for La and 0.1 Å for Rh", "note": "The lattice lengths are the unstrained crystal's, and the bare levels the strained film's.", "bare_work_function_eV": 3.16}, "fit": "4 cells of LaRh(001) on 2 of Cu₂GeSe₃(010), with [100] along [101], in 86.7 Å² and 144 atoms; the film is strained by −0.9% and −4.1% in the plane and +5.3% along its normal", "values": {"electron_barrier_eV": -0.14, "hole_barrier_eV": 0.62, "work_of_separation_J_per_m2": 2.24, "shortest_distance_across_A": 2.41, "interface_dipole_eV": -1.54}, "standard_errors": {"electron_barrier_eV": 0.2, "hole_barrier_eV": 0.2, "interface_dipole_eV": 0.2}, "definitions": {"electron_barrier_eV": "The substrate's conduction edge less the Fermi level.", "hole_barrier_eV": "The Fermi level less the substrate's valence edge.", "work_of_separation_J_per_m2": "The energy to part the interface into two relaxed slabs, with the film still strained.", "shortest_distance_across_A": "The shortest distance between an atom of the substrate and one of the film.", "interface_dipole_eV": "How far joining raises the film's levels against the substrate's, from where a common vacuum level puts them.", "standard_errors": "Rough allowances for tied endings, a field in a slab, charge in r²SCAN's bands or a semimetal's gap on the k-mesh. They aren't statistical, and leave out the method's own error."}, "search": ["the learned potential PET-MAD, with D3's dispersion, relaxed 32 placings, and has a work of separation of 2.38 J/m² for this one", "Cu₂GeSe₃ ends, before relaxing and in one cell of its face, in CuGeSe₂, Cu₂Se₂ at 1.9 Å", "LaRh ends, before relaxing and in one cell of its face, in LaRh, LaRh at 2.0 Å"], "other_endings": [], "bonding": "shortest distance across 2.41 Å (Rh–Ge, the film's atom first); contacts within 1.17 times their covalent radii and 0.7 Å of both atoms' shortest: Rh–Ge 4.6 per nm² at 2.41–2.55 Å, Rh–Se 4.6 per nm² at 2.47–2.78 Å, Rh–Cu 2.3 per nm² at 2.76 Å, La–Se 11.5 per nm² at 2.96–3.38 Å, La–Ge 2.3 per nm² at 3.00–3.01 Å, La–Cu 4.6 per nm² at 3.19–3.47 Å", "structure": {"cell_A": [[-4.526, 6.421, 0.0], [-8.983, -6.421, 0.0], [0.0, 0.0, 48.0]], "symbols": "Se Se Cu Ge Cu Se Se Cu Ge Cu Se Se Se Se Cu Ge Cu Se Se Cu Ge Cu Se Se Se Se Cu Ge Cu Se Se Cu Ge Cu Se Se Se Se Cu Ge Cu Se Se Cu Ge Cu Se Se Se Se Cu Ge Cu Se Se Cu Ge Cu Se Se Se Se Cu Ge Cu Se Se Cu Ge Cu Se Se Se Se Cu Ge Cu Se Se Cu Ge Cu Se Se Se Se Cu Ge Cu Se Se Cu Ge Cu Se Se La Rh La Rh La Rh La Rh La Rh La Rh La Rh La Rh La Rh La Rh La Rh La Rh La Rh La Rh La Rh La Rh La Rh La Rh La Rh La Rh La Rh La Rh La Rh La Rh", "substrate_atoms": 96, "positions_from_the_learned_potential_A": [[-4.69, 3.98, 6.99], [-2.41, 0.84, 6.9], [-0.51, -0.23, 7.79], [-2.7, 3.0, 7.66], [-3.35, 0.12, 8.99], [-10.21, -2.31, 9.1], [-5.67, 0.87, 9.13], [-7.95, -3.13, 9.07], [-9.09, -6.27, 11.04], [-2.28, 3.2, 11.06], [-4.57, 4.08, 11.06], [-2.38, 0.82, 11.07], [-10.27, -2.38, 13.06], [-5.66, 0.86, 13.06], [-3.39, 0.0, 13.07], [-8.0, -3.07, 13.09], [-0.09, 0.03, 14.98], [-4.59, 4.08, 15.01], [-2.32, 0.86, 15.02], [-2.35, 3.24, 15.05], [-3.51, 0.14, 16.94], [-7.88, -3.21, 16.95], [-10.15, -2.35, 16.96], [-5.77, 0.83, 16.96], [-4.66, 4.04, 18.95], [-2.28, 0.86, 18.96], [-0.01, 0.0, 18.96], [-2.39, 3.35, 18.98], [-3.46, 0.03, 20.87], [-10.19, -2.35, 20.9], [-5.7, 0.86, 20.91], [-7.96, -3.18, 20.94], [-0.13, 0.14, 22.83], [-2.28, 3.21, 22.84], [-4.55, 4.07, 22.85], [-2.4, 0.83, 22.85], [-10.2, -2.37, 24.8], [-5.66, 0.9, 24.82], [-3.44, -0.02, 24.81], [-7.97, -3.11, 24.86], [-4.67, 6.31, 26.74], [-4.4, 3.94, 26.73], [-2.36, 0.72, 26.79], [-11.04, -3.38, 26.75], [-3.12, 0.48, 29.07], [-8.55, -3.01, 28.16], [-10.64, -2.04, 28.75], [-5.58, 0.33, 28.72], [-6.92, -2.44, 6.99], [-9.17, 0.84, 6.9], [-7.26, -0.23, 7.79], [-4.93, -3.42, 7.66], [-10.11, 0.12, 8.99], [-3.46, -2.31, 9.1], [-7.9, -5.55, 9.13], [-5.72, 3.29, 9.07], [-6.86, 0.15, 11.04], [-4.51, -3.22, 11.06], [-6.8, -2.35, 11.06], [-9.14, 0.82, 11.07], [-3.51, -2.38, 13.06], [-7.89, -5.56, 13.06], [-10.15, 0.0, 13.07], [-5.77, 3.35, 13.09], [-6.84, 0.03, 14.98], [-6.81, -2.35, 15.01], [-9.08, 0.86, 15.02], [-4.58, -3.18, 15.05], [-10.26, 0.14, 16.94], [-5.65, 3.21, 16.95], [-3.4, -2.35, 16.96], [-8.0, -5.6, 16.96], [-6.89, -2.38, 18.95], [-9.04, 0.86, 18.96], [-6.77, 0.0, 18.96], [-4.62, -3.07, 18.98], [-10.22, 0.03, 20.87], [-3.44, -2.35, 20.9], [-7.93, -5.56, 20.91], [-5.73, 3.24, 20.94], [-6.88, 0.14, 22.83], [-4.51, -3.21, 22.84], [-6.78, -2.35, 22.85], [-9.15, 0.83, 22.85], [-3.55, -2.38, 24.86], [-7.89, -5.62, 24.87], [-10.13, -0.0, 24.87], [-5.81, 3.37, 24.85], [-6.99, 0.29, 26.69], [-6.84, -2.16, 26.78], [-9.24, 0.92, 26.87], [-4.65, -3.13, 26.86], [-9.76, 0.26, 29.15], [-5.8, 2.6, 28.1], [-7.78, 3.63, 28.86], [-8.38, -5.29, 28.75], [-7.5, -4.01, 41.1], [-1.31, 0.39, 40.93], [-1.83, 2.44, 38.99], [-8.48, -2.3, 38.95], [-7.72, -4.14, 36.88], [-1.17, 0.51, 36.86], [-1.96, 2.42, 34.68], [-8.6, -2.13, 34.74], [-7.68, -3.98, 32.99], [-0.86, 0.19, 32.63], [-10.35, -4.21, 30.81], [-8.66, -1.57, 30.49], [-6.4, 4.02, 41.1], [-9.19, 1.99, 40.93], [-5.19, -2.37, 38.99], [-2.86, -0.7, 38.95], [-6.62, 3.89, 36.88], [-9.06, 2.12, 36.86], [-5.26, -2.35, 34.85], [-2.8, -0.57, 34.79], [-6.45, 3.85, 32.96], [-9.29, 2.38, 32.62], [-5.94, -2.46, 30.05], [-2.57, -1.22, 30.66], [-9.76, -0.8, 41.1], [-3.57, 3.6, 40.93], [-4.09, 5.65, 38.99], [-10.74, 0.91, 38.95], [-9.98, -0.93, 36.88], [-3.43, 3.72, 36.86], [-4.1, 5.62, 34.88], [-10.63, 0.92, 34.81], [-10.32, -0.74, 32.45], [-3.54, 3.58, 32.52], [-4.49, 4.89, 29.9], [-11.3, 1.38, 30.61], [-4.14, 0.81, 41.1], [-6.93, -1.22, 40.93], [-7.45, 0.84, 38.99], [-5.12, 2.52, 38.95], [-4.36, 0.68, 36.88], [-6.79, -1.09, 36.86], [-7.56, 0.75, 34.7], [-5.03, 2.42, 34.75], [-4.24, 0.34, 32.53], [-6.96, -1.09, 32.56], [-7.5, 1.32, 30.84], [-4.44, 2.06, 30.46]], "relaxed_positions_A": [[-4.69, 3.98, 6.99], [-2.41, 0.84, 6.9], [-0.51, -0.23, 7.79], [-2.7, 3.0, 7.66], [-3.35, 0.12, 8.99], [-10.21, -2.31, 9.1], [-5.67, 0.87, 9.13], [-7.95, -3.13, 9.07], [-9.09, -6.27, 11.04], [-2.28, 3.2, 11.06], [-4.57, 4.08, 11.06], [-2.38, 0.82, 11.07], [-10.27, -2.38, 13.06], [-5.66, 0.86, 13.06], [-3.39, 0.0, 13.07], [-8.0, -3.07, 13.09], [-0.09, 0.03, 14.98], [-4.59, 4.08, 15.01], [-2.32, 0.86, 15.02], [-2.35, 3.24, 15.05], [-3.51, 0.14, 16.94], [-7.88, -3.21, 16.95], [-10.15, -2.35, 16.96], [-5.77, 0.83, 16.96], [-4.66, 4.04, 18.95], [-2.28, 0.86, 18.96], [-0.01, 0.0, 18.96], [-2.39, 3.35, 18.98], [-3.46, 0.03, 20.87], [-10.19, -2.35, 20.9], [-5.7, 0.86, 20.91], [-7.96, -3.18, 20.94], [-0.13, 0.14, 22.83], [-2.28, 3.21, 22.84], [-4.55, 4.07, 22.85], [-2.4, 0.83, 22.85], [-10.21, -2.38, 24.8], [-5.66, 0.9, 24.82], [-3.44, 0.0, 24.83], [-7.97, -3.12, 24.87], [-4.62, 6.37, 26.79], [-4.43, 3.97, 26.74], [-2.34, 0.78, 26.78], [-11.09, -3.3, 26.78], [-3.15, 0.59, 29.07], [-8.59, -2.98, 28.18], [-10.64, -2.02, 28.8], [-5.58, 0.32, 28.75], [-6.92, -2.44, 6.99], [-9.17, 0.84, 6.9], [-7.26, -0.23, 7.79], [-4.93, -3.42, 7.66], [-10.11, 0.12, 8.99], [-3.46, -2.31, 9.1], [-7.9, -5.55, 9.13], [-5.72, 3.29, 9.07], [-6.86, 0.15, 11.04], [-4.51, -3.22, 11.06], [-6.8, -2.35, 11.06], [-9.14, 0.82, 11.07], [-3.51, -2.38, 13.06], [-7.89, -5.56, 13.06], [-10.15, 0.0, 13.07], [-5.77, 3.35, 13.09], [-6.84, 0.03, 14.98], [-6.81, -2.35, 15.01], [-9.08, 0.86, 15.02], [-4.58, -3.18, 15.05], [-10.26, 0.14, 16.94], [-5.65, 3.21, 16.95], [-3.4, -2.35, 16.96], [-8.0, -5.6, 16.96], [-6.89, -2.38, 18.95], [-9.04, 0.86, 18.96], [-6.77, 0.0, 18.96], [-4.62, -3.07, 18.98], [-10.22, 0.03, 20.87], [-3.44, -2.35, 20.9], [-7.93, -5.56, 20.91], [-5.73, 3.24, 20.94], [-6.88, 0.14, 22.83], [-4.51, -3.21, 22.84], [-6.78, -2.35, 22.85], [-9.15, 0.83, 22.85], [-3.57, -2.36, 24.86], [-7.87, -5.63, 24.87], [-10.13, -0.01, 24.87], [-5.82, 3.39, 24.85], [-6.95, 0.27, 26.71], [-6.84, -2.18, 26.79], [-9.2, 0.93, 26.84], [-4.61, -3.1, 26.88], [-9.65, 0.22, 29.14], [-5.77, 2.57, 28.13], [-7.75, 3.62, 28.87], [-8.38, -5.25, 28.8], [-7.57, -4.06, 41.22], [-1.38, 0.34, 41.04], [-1.9, 2.39, 39.1], [-8.55, -2.35, 39.07], [-7.79, -4.19, 36.99], [-1.24, 0.46, 36.98], [-1.99, 2.4, 34.8], [-8.53, -2.25, 34.84], [-7.72, -4.04, 32.96], [-1.03, 0.2, 32.69], [-10.36, -4.22, 30.89], [-8.59, -1.61, 30.57], [-6.47, 3.97, 41.22], [-9.26, 1.94, 41.04], [-5.26, -2.42, 39.1], [-2.93, -0.75, 39.07], [-6.69, 3.84, 36.99], [-9.13, 2.07, 36.98], [-5.27, -2.39, 34.96], [-2.85, -0.63, 34.88], [-6.5, 3.83, 32.95], [-9.3, 2.29, 32.68], [-5.93, -2.53, 30.03], [-2.58, -1.16, 30.62], [-9.83, -0.85, 41.22], [-3.64, 3.55, 41.04], [-4.16, 5.6, 39.1], [-10.81, 0.86, 39.07], [-10.05, -0.98, 36.99], [-3.5, 3.67, 36.98], [-4.15, 5.62, 34.97], [-10.71, 0.91, 34.88], [-10.3, -0.81, 32.51], [-3.51, 3.6, 32.63], [-4.55, 4.92, 29.93], [-11.2, 1.37, 30.57], [-4.21, 0.76, 41.22], [-7.0, -1.27, 41.04], [-7.52, 0.79, 39.1], [-5.19, 2.47, 39.07], [-4.43, 0.63, 36.99], [-6.86, -1.14, 36.98], [-7.59, 0.73, 34.81], [-5.1, 2.49, 34.84], [-4.32, 0.34, 32.59], [-6.93, -1.1, 32.68], [-7.5, 1.34, 30.91], [-4.49, 2.14, 30.54]], "largest_force_eV_per_A": 0.039}, "notes_on_the_results": {"warnings": ["The Fermi level has reached r²SCAN's own conduction band, whose carriers hold it back, so the barriers are less sure. The edges are read just behind the relaxed atoms.", "A negative barrier's size isn't reliable, since the edges were corrected after the charge had settled, and the k-mesh misses the band's extremum. It means that there is little or no barrier, and that the other is about the gap."]}, "run_times": ["structure search with the learned potential PET-MAD and D3 (144 atoms): 237 s on 16 vCPUs (AMD EPYC).", "r²SCAN+rVV10 potentials and edges of a bulk crystal in our DFT code (12 atoms): 21 s on 16 vCPUs (AMD EPYC).", "HSE06 band edges of a bulk crystal in our DFT code (12 atoms): 28 s on 16 vCPUs (AMD EPYC).", "r²SCAN+rVV10 relaxation of a slab in our DFT code, 3 runs (48 to 144 atoms): 61 to 632 s each on 16 vCPUs (AMD EPYC, Intel Xeon).", "r²SCAN+rVV10 single point of a slab in our DFT code (144 atoms): 340 s on 60 vCPUs (Intel Xeon).", "r²SCAN+rVV10 single point of a slab in our DFT code, 2 runs (48 to 96 atoms): 92 to 177 s each on 16 vCPUs (AMD EPYC, Intel Xeon)."]}